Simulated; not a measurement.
{"material": "I4/mmm HfH₂(101) on P-1 CaGe₂O₅(100)", "family": "metals on semiconductors and insulators", "design": {"substrate": "CaGe2O5", "film": "HfH2", "fit": 1}, "method": "One abrupt interface between two stoichiometric slabs in vacuum, at 0 K, with the film strained to the substrate. Indices are on the axes of each space group's standard setting. Each crystal was relaxed beforehand in r²SCAN+rVV10 in VASP. The learned potential PET-MAD ranked its faces and endings, and with D3 chose the arrangement, and but for magnetic metals and some other magnets set the film's thinning and inner displacements and each slab's far face, which DFT holds as they are. r²SCAN+rVV10 in our DFT code (PAW, 480 eV, dipole correction) relaxed up to 6 Å on each side of the interface, and the same atoms of each slab alone, for up to three pairs of endings. The values are those of the pair with the highest work of separation less the cost of its two cuts, which is the potential's less what the bare slabs gain in DFT. Band edges are those of the unstrained bulk crystals in HSE06, plus any spin–orbit shift from r²SCAN in VASP, lined up by the atoms' potentials in each slab's middle, and followed to the interface along any field there.", "check_against_measurements": {"summary": "The barriers were compared with published measurements on 249 pairs, whatever face was measured and with a pair's two barriers related by its measured gap, and were 0.45 eV off for electrons and 0.53 for holes (root mean square), with the largest misses on wide gaps. Their differences between two substrates under one metal beat predicting none, though for electrons only narrowly without the gaps of over 5 eV, but those between two metals on one substrate didn't: they were 0.44 eV off against 0.38, though 70% of those measured at 0.2 eV or more had the right sign. The works were compared with those of 62 pairs, mostly from liquid drops on ceramics or glass and then raised by 28% (the median by which the solid metals' calculated surface energies exceed their liquids' measured surface tensions), and were 0.76 J/m² too high on average, most of all on nitrides, SiC and diamond, and their differences were worse than predicting none (1.04 against 0.54 J/m²). The dipole is unchecked. Where two metals' barriers were calculated to differ by 0.65 eV or more, the measured difference was typically a third of that, so a ranking of metals is the calculation's, and may not hold in real contacts. The 25 electron barriers that were calculated at 0.6 eV or less, with 1.5 eV or more for holes, were 0.5 eV too low on average. About a fifth of the library was added after this comparison: most of its magnets, ordered alloys and semimetals, every crystal of over 24 atoms, and those with Pr, Nd or a noble gas. Eleven electron barriers with those metals, seven of them Cr's, were then 0.77 eV off, or 0.43 without Cr on BN, which was 2.2 eV too low. Three more were stopped unfinished.", "properties": {"electron barrier": {"bar": "missed, with an error in a change of substrate of 0.63 eV, against a bar of 0.40 and 1.31 for predicting no change", "least_change_taken_as_resolved": "0.65 eV"}, "hole barrier": {"bar": "missed, with an error in a change of substrate of 0.80 eV, against a bar of 0.40 and 1.71 for predicting no change", "least_change_taken_as_resolved": "0.8 eV"}}, "failed": {"a barrier's change between two metals on one substrate": "an error of 0.44 eV, against a bar of 0.40 and 0.38 for predicting no change", "work of separation": "an error in a change of 1.04 J/m², against a bar of 0.45 and 0.54 for predicting no change"}}, "known_limit": "Against measurements of liquid metals on crystals with a gap, this method's works of separation did worse than predicting no change. They are those of ideal, clean faces, and can be many times the measured ones, above all on diamond, SiC and nitrides.", "warnings": ["Nothing tests how far the two crystals would react in time, or whether this interface could be grown. Other faces, endings or oxygen contents can give very different values."], "caution": "Some of these results are doubtful; see the notes after them.", "substrate": {"formula": "CaGe2O5", "space_group": "P-1", "lattice_lengths_A": [5.413, 5.526, 6.858], "face": "(100)", "cells_in_the_ending": 1, "outer_planes_before_relaxing": "GeO₂, O₂ at 1.2 Å, Ge₂ at 1.5 Å, O₂ at 1.9 Å", "on_the_relaxed_bare_face": "each element's outermost atom lies at a depth of 0.0 Å for O, 0.9 Å for Ge and 3.3 Å for Ca", "hse06_gap_eV": 4.67, "r2scan_rvv10_gap_without_spin_orbit_coupling_eV": 3.48, "spin_orbit_coupling_included": true, "bare_ionisation_energy_eV": 9.84, "bare_electron_affinity_eV": 5.17}, "film": {"formula": "HfH2", "space_group": "I4/mmm", "lattice_lengths_A": [3.45, 3.45, 4.309], "face": "(101)", "cells_in_the_ending": 1, "outer_planes_before_relaxing": "H, Hf at 0.7 Å, H at 1.3 Å, H at 2.7 Å", "on_the_relaxed_bare_face": "each element's outermost atom lies at a depth of 0.0 Å for H and 0.9 Å for Hf", "note": "The lattice lengths are the unstrained crystal's, and the bare levels the strained film's.", "bare_work_function_eV": 3.82}, "fit": "8 cells of HfH₂(101) on 2 of CaGe₂O₅(100), with [010] along [001], in 73.2 Å² and 224 atoms; the film is strained by +1.1% and −4.9% in the plane and +2.2% along its normal", "values": {"electron_barrier_eV": 0.51, "hole_barrier_eV": 4.16, "work_of_separation_J_per_m2": 1.7, "shortest_distance_across_A": 2.09, "interface_dipole_eV": -1.86}, "standard_errors": {}, "definitions": {"electron_barrier_eV": "The substrate's conduction edge less the Fermi level.", "hole_barrier_eV": "The Fermi level less the substrate's valence edge.", "work_of_separation_J_per_m2": "The energy to part the interface into two relaxed slabs, with the film still strained.", "shortest_distance_across_A": "The shortest distance between an atom of the substrate and one of the film.", "interface_dipole_eV": "How far joining raises the film's levels against the substrate's, from where a common vacuum level puts them."}, "search": ["the learned potential PET-MAD, with D3's dispersion, relaxed 48 placings of 3 pairs of endings, and has a work of separation of 1.51 J/m² for this one", "CaGe₂O₅ ends, before relaxing and in one cell of its face, in GeO₂, O₂ at 1.2 Å, Ge₂ at 1.5 Å, O₂ at 1.9 Å", "HfH₂ ends, before relaxing and in one cell of its face, in H, Hf at 0.7 Å, H at 1.3 Å, H at 2.7 Å"], "other_endings": ["in the same DFT with CaGe₂O₅ ending in O, CaGeO at 1.5 Å, O at 1.8 Å, O₂ at 2.7 Å, which ranks 0.68 J/m² behind: electron barrier 0.05 eV, hole barrier 4.62 eV, dipole −0.27 eV and work of separation 0.86 J/m², with a bare ionisation energy of 8.71 eV for CaGe₂O₅ and Hf–O nearest across (its joined cell's furthest atom, of O, moved 0.73 Å; less sure, for charge in r²SCAN's own bands)", "in the same DFT with CaGe₂O₅ ending in CaO, CaO at 1.5 Å, GeO₂ at 1.8 Å, O₂ at 2.9 Å, which ranks 0.92 J/m² behind: electron barrier 1.14 eV, hole barrier 3.53 eV, dipole +2.03 eV and work of separation 0.79 J/m², with a bare ionisation energy of 5.32 eV for CaGe₂O₅ and Hf–O nearest across (its joined cell's furthest atom, of Ca, moved 0.94 Å)"], "bonding": "shortest distance across 2.09 Å (Hf–O, the film's atom first); contacts within 1.17 times their covalent radii and 0.7 Å of both atoms' shortest: Hf–O 6.8 per nm² at 2.09–2.27 Å, Hf–Ge 5.5 per nm² at 2.58–3.16 Å", "structure": {"cell_A": [[-1.765, 6.627, 0.0], [-11.051, 0.0, 0.0], [0.0, 0.0, 44.8]], "symbols": "Ca O O Ca Ge O O O O Ge Ge O O O O Ge Ca O O Ca Ge O O O O Ge Ge O O O O Ge Ca O O Ca Ge O O O O Ge Ge O O O O Ge Ca O O Ca Ge O O O O Ge Ge O O O O Ge Ca O O Ca Ge O O O O Ge Ge O O O O Ge Ca O O Ca Ge O O O O Ge Ge O O O O Ge Ca O O Ca Ge O O O O Ge Ge O O O O Ge Ca O O Ca Ge O O O O Ge Ge O O O O Ge H Hf H H Hf H H Hf H H Hf H H Hf H H Hf H H Hf H H Hf H H Hf H H Hf H H Hf H H Hf H H Hf H H Hf H H Hf H H Hf H H Hf H H Hf H H Hf H H Hf H H Hf H H Hf H H Hf H H Hf H H Hf H H Hf H H Hf H H Hf H H Hf H H Hf H H Hf H H Hf H", "substrate_atoms": 128, "positions_from_the_learned_potential_A": [[-11.07, 0.13, 7.16], [-3.31, 0.67, 7.0], [-5.93, 1.97, 8.15], [-3.75, 2.8, 8.34], [-4.66, 6.37, 8.43], [-3.23, 5.34, 8.33], [-6.07, 5.34, 8.63], [-2.65, 1.0, 9.64], [-2.04, 3.45, 9.69], [-0.98, 1.95, 9.89], [-1.9, 5.21, 9.99], [-5.57, 0.38, 10.23], [-4.85, 2.81, 10.38], [-3.34, 5.18, 11.25], [-6.17, 5.11, 11.45], [-4.72, 4.13, 11.52], [-3.81, 0.93, 11.65], [-1.56, 2.08, 11.83], [-4.35, 3.32, 13.04], [-2.13, 4.5, 13.23], [-1.21, 1.3, 13.37], [-5.3, 0.31, 13.42], [-2.62, 0.29, 13.63], [-1.07, 2.62, 14.52], [-5.87, 5.02, 14.56], [-4.94, 3.5, 14.9], [-4.05, 0.18, 14.9], [-4.0, 1.97, 15.24], [-3.27, 4.38, 15.29], [-5.49, 0.08, 16.18], [-2.81, 0.06, 16.39], [-3.14, 5.69, 16.44], [-2.22, 2.5, 16.58], [-5.52, 3.67, 16.77], [-2.76, 4.89, 17.97], [-6.07, 6.06, 18.16], [-5.15, 2.87, 18.3], [-3.71, 1.87, 18.35], [-1.03, 1.86, 18.56], [-5.01, 4.18, 19.45], [-4.28, 6.58, 19.5], [-3.35, 5.06, 19.84], [-2.47, 1.75, 19.84], [-2.42, 3.54, 20.18], [-1.69, 5.94, 20.22], [-3.87, 1.65, 21.15], [-1.19, 1.66, 21.34], [-5.28, 0.64, 21.33], [-6.19, 4.1, 21.47], [-3.91, 5.21, 21.7], [-6.65, 6.38, 22.83], [-2.62, 1.09, 23.12], [-3.64, 4.5, 23.3], [-2.23, 3.46, 23.5], [-5.18, 3.66, 23.46], [-3.46, 5.9, 24.32], [-0.99, 1.56, 24.75], [-5.46, 0.07, 24.53], [-6.43, 3.33, 24.79], [-6.57, 5.29, 25.51], [-3.98, 1.14, 24.89], [-2.38, 3.22, 26.36], [-5.04, 3.54, 25.99], [-3.88, 2.12, 26.36], [-5.54, 0.13, 7.16], [-8.84, 0.67, 7.0], [-11.46, 1.97, 8.15], [-9.28, 2.8, 8.34], [-10.19, 6.37, 8.43], [-8.76, 5.34, 8.33], [-11.6, 5.34, 8.63], [-8.18, 1.0, 9.64], [-7.56, 3.45, 9.69], [-6.5, 1.95, 9.89], [-7.43, 5.21, 9.99], [-11.1, 0.38, 10.23], [-10.38, 2.81, 10.38], [-8.87, 5.18, 11.25], [-11.69, 5.11, 11.45], [-10.25, 4.13, 11.52], [-9.33, 0.93, 11.65], [-7.08, 2.08, 11.83], [-9.87, 3.32, 13.04], [-7.66, 4.5, 13.23], [-6.74, 1.3, 13.37], [-10.82, 0.31, 13.42], [-8.14, 0.29, 13.63], [-6.6, 2.62, 14.52], [-11.39, 5.02, 14.56], [-10.46, 3.5, 14.9], [-9.58, 0.18, 14.9], [-9.53, 1.97, 15.24], [-8.8, 4.38, 15.29], [-11.02, 0.08, 16.18], [-8.33, 0.06, 16.39], [-8.66, 5.69, 16.44], [-7.74, 2.5, 16.58], [-11.05, 3.67, 16.77], [-8.29, 4.89, 17.97], [-11.6, 6.06, 18.16], [-10.68, 2.87, 18.3], [-9.24, 1.87, 18.35], [-6.56, 1.86, 18.56], [-10.54, 4.18, 19.45], [-9.81, 6.58, 19.5], [-8.88, 5.06, 19.84], [-7.99, 1.75, 19.84], [-7.94, 3.54, 20.18], [-7.21, 5.94, 20.22], [-9.4, 1.65, 21.14], [-6.71, 1.63, 21.35], [-10.82, 0.65, 21.31], [-11.72, 4.08, 21.55], [-9.48, 5.19, 21.75], [-12.23, 6.45, 22.84], [-8.2, 0.99, 23.08], [-9.19, 4.48, 23.35], [-7.76, 3.45, 23.46], [-10.67, 3.6, 23.64], [-8.89, 5.86, 24.37], [-6.46, 1.54, 24.51], [-11.05, 0.05, 24.57], [-0.94, 3.44, 25.01], [-12.07, 5.26, 25.36], [-9.49, 1.06, 24.91], [-7.66, 2.95, 26.27], [-10.64, 3.22, 26.37], [-9.24, 2.03, 26.33], [-9.95, 1.14, 37.8], [-8.2, 1.73, 36.96], [-0.46, 0.7, 36.24], [-8.04, 1.89, 34.93], [-0.29, 0.86, 34.15], [-9.57, 1.47, 33.43], [-11.2, 0.97, 32.12], [-9.45, 1.62, 31.37], [-7.69, 2.26, 30.63], [-9.38, 1.78, 29.36], [-10.63, 3.22, 28.54], [-11.07, 1.17, 27.91], [-6.97, 0.31, 37.8], [-5.22, 0.9, 36.96], [-10.29, 6.5, 36.24], [-5.05, 1.06, 34.93], [-8.36, 0.03, 34.15], [-6.59, 0.64, 33.43], [-8.25, 0.17, 32.13], [-6.48, 0.82, 31.44], [-4.7, 1.38, 30.79], [-6.44, 1.01, 29.39], [-7.62, 2.48, 28.53], [-7.92, 0.45, 27.95], [-5.75, 6.11, 37.8], [-2.24, 0.07, 36.96], [-7.31, 5.67, 36.24], [-2.07, 0.23, 34.93], [-7.14, 5.83, 34.15], [-5.37, 6.44, 33.43], [-7.02, 5.96, 32.13], [-5.25, 6.52, 31.41], [-1.71, 0.52, 30.69], [-5.23, 6.45, 29.27], [-4.57, 1.44, 28.79], [-6.99, 6.45, 27.76], [-2.77, 5.28, 37.8], [-12.07, 5.87, 36.96], [-4.32, 4.84, 36.24], [-11.9, 6.03, 34.93], [-4.16, 5.0, 34.15], [-2.39, 5.61, 33.43], [-4.0, 5.12, 32.13], [-2.25, 5.72, 31.4], [-11.54, 6.37, 30.64], [-2.15, 5.71, 29.34], [-1.66, 0.49, 28.72], [-3.77, 5.37, 27.77], [-10.84, 4.45, 37.8], [-9.09, 5.04, 36.96], [-1.34, 4.01, 36.24], [-8.92, 5.2, 34.93], [-1.18, 4.17, 34.15], [-10.45, 4.79, 33.43], [-12.09, 4.28, 32.13], [-10.34, 4.91, 31.42], [-8.57, 5.56, 30.74], [-10.29, 5.04, 29.38], [-11.49, 6.5, 28.61], [-11.82, 4.7, 27.89], [-7.85, 3.62, 37.8], [-6.1, 4.21, 36.96], [-9.41, 3.19, 36.24], [-5.93, 4.37, 34.93], [-9.24, 3.34, 34.15], [-7.47, 3.96, 33.43], [-9.1, 3.48, 32.12], [-7.32, 4.1, 31.38], [-5.57, 4.69, 30.69], [-7.08, 4.35, 29.11], [-8.51, 5.75, 28.79], [-8.88, 3.99, 28.02], [-4.87, 2.79, 37.8], [-3.12, 3.39, 36.96], [-6.42, 2.36, 36.24], [-2.95, 3.55, 34.93], [-6.26, 2.51, 34.15], [-4.49, 3.13, 33.43], [-6.11, 2.67, 32.13], [-4.33, 3.28, 31.39], [-2.58, 3.87, 30.62], [-4.23, 3.34, 29.35], [-5.7, 4.9, 27.41], [-5.8, 2.96, 28.14], [-1.88, 1.96, 37.8], [-11.19, 2.56, 36.96], [-3.44, 1.53, 36.24], [-11.02, 2.72, 34.93], [-3.28, 1.68, 34.15], [-1.5, 2.3, 33.43], [-3.13, 1.8, 32.12], [-1.36, 2.43, 31.39], [-10.67, 3.07, 30.66], [-1.27, 2.5, 29.32], [-2.51, 3.92, 28.47], [-2.81, 1.96, 28.37]], "relaxed_positions_A": [[-11.07, 0.13, 7.16], [-3.31, 0.67, 7.0], [-5.93, 1.97, 8.15], [-3.75, 2.8, 8.34], [-4.66, 6.37, 8.43], [-3.23, 5.34, 8.33], [-6.07, 5.34, 8.63], [-2.65, 1.0, 9.64], [-2.04, 3.45, 9.69], [-0.98, 1.95, 9.89], [-1.9, 5.21, 9.99], [-5.57, 0.38, 10.23], [-4.85, 2.81, 10.38], [-3.34, 5.18, 11.25], [-6.17, 5.11, 11.45], [-4.72, 4.13, 11.52], [-3.81, 0.93, 11.65], [-1.56, 2.08, 11.83], [-4.35, 3.32, 13.04], [-2.13, 4.5, 13.23], [-1.21, 1.3, 13.37], [-5.3, 0.31, 13.42], [-2.62, 0.29, 13.63], [-1.07, 2.62, 14.52], [-5.87, 5.02, 14.56], [-4.94, 3.5, 14.9], [-4.05, 0.18, 14.9], [-4.0, 1.97, 15.24], [-3.27, 4.38, 15.29], [-5.49, 0.08, 16.18], [-2.81, 0.06, 16.39], [-3.14, 5.69, 16.44], [-2.22, 2.5, 16.58], [-5.52, 3.67, 16.77], [-2.76, 4.89, 17.97], [-6.07, 6.06, 18.16], [-5.15, 2.87, 18.3], [-3.71, 1.87, 18.35], [-1.03, 1.86, 18.56], [-5.01, 4.18, 19.45], [-4.28, 6.58, 19.5], [-3.35, 5.06, 19.84], [-2.47, 1.75, 19.84], [-2.42, 3.54, 20.18], [-1.69, 5.94, 20.22], [-3.88, 1.65, 21.13], [-1.19, 1.66, 21.32], [-5.28, 0.65, 21.34], [-6.2, 4.12, 21.49], [-3.9, 5.21, 21.68], [-6.63, 6.38, 22.82], [-2.62, 1.09, 23.13], [-3.63, 4.49, 23.29], [-2.22, 3.46, 23.45], [-5.18, 3.68, 23.43], [-3.45, 5.9, 24.31], [-0.99, 1.57, 24.72], [-5.45, 0.08, 24.53], [-6.44, 3.33, 24.79], [-6.6, 5.3, 25.51], [-3.98, 1.15, 24.88], [-2.37, 3.24, 26.31], [-5.04, 3.55, 25.96], [-3.87, 2.14, 26.37], [-5.54, 0.13, 7.16], [-8.84, 0.67, 7.0], [-11.46, 1.97, 8.15], [-9.28, 2.8, 8.34], [-10.19, 6.37, 8.43], [-8.76, 5.34, 8.33], [-11.6, 5.34, 8.63], [-8.18, 1.0, 9.64], [-7.56, 3.45, 9.69], [-6.5, 1.95, 9.89], [-7.43, 5.21, 9.99], [-11.1, 0.38, 10.23], [-10.38, 2.81, 10.38], [-8.87, 5.18, 11.25], [-11.69, 5.11, 11.45], [-10.25, 4.13, 11.52], [-9.33, 0.93, 11.65], [-7.08, 2.08, 11.83], [-9.87, 3.32, 13.04], [-7.66, 4.5, 13.23], [-6.74, 1.3, 13.37], [-10.82, 0.31, 13.42], [-8.14, 0.29, 13.63], [-6.6, 2.62, 14.52], [-11.39, 5.02, 14.56], [-10.46, 3.5, 14.9], [-9.58, 0.18, 14.9], [-9.53, 1.97, 15.24], [-8.8, 4.38, 15.29], [-11.02, 0.08, 16.18], [-8.33, 0.06, 16.39], [-8.66, 5.69, 16.44], [-7.74, 2.5, 16.58], [-11.05, 3.67, 16.77], [-8.29, 4.89, 17.97], [-11.6, 6.06, 18.16], [-10.68, 2.87, 18.3], [-9.24, 1.87, 18.35], [-6.56, 1.86, 18.56], [-10.54, 4.18, 19.45], [-9.81, 6.58, 19.5], [-8.88, 5.06, 19.84], [-7.99, 1.75, 19.84], [-7.94, 3.54, 20.18], [-7.21, 5.94, 20.22], [-9.41, 1.65, 21.11], [-6.72, 1.63, 21.34], [-10.82, 0.66, 21.31], [-11.73, 4.09, 21.57], [-9.48, 5.18, 21.72], [-12.22, 6.46, 22.84], [-8.22, 1.02, 23.1], [-9.18, 4.49, 23.34], [-7.75, 3.47, 23.43], [-10.65, 3.59, 23.61], [-8.9, 5.89, 24.33], [-6.45, 1.55, 24.43], [-11.04, 0.04, 24.59], [-0.93, 3.43, 25.02], [-12.05, 5.24, 25.31], [-9.5, 1.05, 24.95], [-7.65, 2.88, 26.22], [-10.63, 3.23, 26.35], [-9.25, 2.01, 26.38], [-10.02, 1.13, 37.82], [-8.27, 1.72, 36.98], [-0.53, 0.69, 36.26], [-8.1, 1.88, 34.95], [-0.36, 0.85, 34.17], [-9.64, 1.46, 33.45], [-11.24, 0.96, 32.16], [-9.49, 1.64, 31.38], [-7.71, 2.29, 30.64], [-9.33, 1.81, 29.36], [-10.58, 3.25, 28.5], [-11.04, 1.13, 27.88], [-7.04, 0.3, 37.82], [-5.29, 0.89, 36.98], [-10.36, 6.49, 36.26], [-5.12, 1.05, 34.95], [-8.43, 0.02, 34.17], [-6.66, 0.63, 33.45], [-8.28, 0.18, 32.14], [-6.5, 0.83, 31.44], [-4.73, 1.41, 30.81], [-6.39, 1.06, 29.37], [-7.57, 2.56, 28.47], [-7.85, 0.37, 27.87], [-5.82, 6.1, 37.82], [-2.31, 0.06, 36.98], [-7.37, 5.66, 36.26], [-2.14, 0.22, 34.95], [-7.21, 5.82, 34.17], [-5.44, 6.43, 33.45], [-7.07, 5.97, 32.16], [-5.3, 6.52, 31.37], [-1.74, 0.52, 30.76], [-5.2, 6.47, 29.26], [-4.49, 1.5, 28.8], [-6.92, 6.5, 27.77], [-2.84, 5.27, 37.82], [-12.14, 5.86, 36.98], [-4.39, 4.83, 36.26], [-11.97, 6.02, 34.95], [-4.23, 4.99, 34.17], [-2.45, 5.6, 33.45], [-4.03, 5.13, 32.14], [-2.26, 5.72, 31.42], [-11.55, 6.39, 30.66], [-2.11, 5.71, 29.36], [-1.58, 0.55, 28.83], [-3.68, 5.47, 27.7], [-10.9, 4.44, 37.82], [-9.16, 5.03, 36.98], [-1.41, 4.01, 36.26], [-8.99, 5.19, 34.95], [-1.24, 4.16, 34.17], [-10.52, 4.78, 33.45], [-12.1, 4.29, 32.13], [-10.35, 4.94, 31.43], [-8.57, 5.58, 30.77], [-10.2, 5.06, 29.38], [-11.4, 6.52, 28.69], [-11.75, 4.77, 27.85], [-7.92, 3.61, 37.82], [-6.17, 4.2, 36.98], [-9.48, 3.18, 36.26], [-6.0, 4.36, 34.95], [-9.31, 3.33, 34.17], [-7.54, 3.95, 33.45], [-9.15, 3.48, 32.13], [-7.35, 4.1, 31.41], [-5.59, 4.66, 30.74], [-7.13, 4.29, 29.39], [-8.38, 5.76, 28.84], [-8.83, 4.08, 27.95], [-4.94, 2.78, 37.82], [-3.19, 3.38, 36.98], [-6.49, 2.35, 36.26], [-3.02, 3.54, 34.95], [-6.33, 2.5, 34.17], [-4.56, 3.12, 33.45], [-6.14, 2.67, 32.14], [-4.33, 3.29, 31.42], [-2.58, 3.88, 30.63], [-4.15, 3.35, 29.37], [-5.64, 4.98, 27.35], [-5.76, 3.09, 28.15], [-1.95, 1.95, 37.82], [-11.26, 2.55, 36.98], [-3.51, 1.52, 36.26], [-11.09, 2.71, 34.95], [-3.35, 1.67, 34.17], [-1.57, 2.29, 33.45], [-3.16, 1.77, 32.15], [-1.38, 2.45, 31.42], [-10.69, 3.11, 30.64], [-1.22, 2.51, 29.33], [-2.47, 3.93, 28.38], [-2.73, 1.96, 28.29]], "largest_force_eV_per_A": 0.057}, "notes_on_the_results": {"warnings": ["The joined cell has rearranged, moving an atom of Hf in HfH₂ by 1.4 Å, and another search could end elsewhere."]}, "run_times": ["structure search with the learned potential PET-MAD and D3 (224 atoms): 852 s on 16 vCPUs (AMD EPYC).", "r²SCAN+rVV10 potentials and edges of a bulk crystal in our DFT code (16 atoms): 7 s on 16 vCPUs (AMD EPYC).", "HSE06 band edges of a bulk crystal in our DFT code (16 atoms): 16 s on 16 vCPUs (AMD EPYC).", "r²SCAN+rVV10 relaxation of a slab in our DFT code, 7 runs (96 to 224 atoms): 104 to 1,207 s each on 16 vCPUs (AMD EPYC).", "r²SCAN+rVV10 single point of a slab in our DFT code, 3 runs (224 atoms): 392 to 589 s each on 60 vCPUs (Intel Xeon).", "r²SCAN+rVV10 single point of a slab in our DFT code, 4 runs (96 to 128 atoms): 89 to 466 s each on 16 vCPUs (AMD EPYC, Intel Xeon)."]}